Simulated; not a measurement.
{"material": "amorphous Si₁₈As₁₂Te₇₀", "family": "chalcogenide glasses", "design": {"Ge": 0, "As": 12, "Sb": 0, "Si": 18, "Ga": 0, "chalcogens": {"Te": 100}}, "nominal_atomic_percent": {"Si": 18, "As": 12, "Te": 70.0}, "method": "One small cell of this glass, which a learned potential quenched from the melt. r²SCAN-D3 in the DFT code relaxed the atoms without spin, in a cell whose volume the potential had set, and HSE06 was run on the result. A gap lies between a cell's highest filled and lowest empty levels at Γ. The gap without tail states leaves about four orbitals per hundred atoms out of each band. The formation energy is from the elements' crystals, with no correction. The quench is many orders of magnitude faster than any real melt's, and the glass has no hydrogen or pores, so a deposited film may be denser or lighter. This composition may crystallise or unmix when it is really melted. In tests r²SCAN-D3 lowered the potential's resting cells by 20 to 75 meV/atom, so the potential's structures are approximate.", "check_against_measurements": "None of these values has been checked against measurements.", "atoms_in_the_cell": {"As": 10, "Si": 15, "Te": 58}, "shows_crystalline_order": false, "formation_energy_ev_per_atom": 0.055, "r2scan_gap_ev": 0.466, "r2scan_gap_without_tail_states_ev": 1.095, "hse06_gap_ev": 0.704, "hse06_gap_without_tail_states_ev": 1.456, "relaxation": {"converged": true, "steps": 37, "energy_change_ev": -3.44, "largest_force_left_ev_per_angstrom": 0.049}, "structure_from_the_learned_potential": {"cubic_cell_side_angstrom": 14.303, "positions_angstrom": {"As": [[2.948, 12.738, 6.356], [11.096, 9.497, 2.231], [3.764, 13.273, 10.578], [5.02, 9.824, 9.202], [4.797, 12.344, 12.652], [7.978, 4.746, 4.435], [12.612, 11.416, 2.614], [1.579, 11.423, 8.01], [8.746, 3.683, 6.621], [13.965, 4.664, 8.138]], "Si": [[5.538, 12.926, 3.629], [9.061, 11.654, 4.222], [3.103, 11.112, 9.801], [0.357, 0.793, 6.749], [3.039, 13.373, 13.879], [7.762, 2.635, 11.583], [2.708, 6.419, 9.689], [11.765, 9.514, 14.236], [8.258, 13.399, 9.734], [5.504, 3.702, 8.904], [7.673, 3.519, 0.942], [3.815, 10.153, 12.772], [9.86, 10.258, 11.18], [3.746, 8.042, 8.275], [9.931, 10.254, 7.538]], "Te": [[8.228, 5.112, 11.805], [3.026, 4.187, 8.497], [5.798, 7.131, 0.477], [10.332, 1.764, 5.871], [6.023, 13.123, 8.674], [13.201, 4.421, 1.199], [0.127, 9.919, 3.806], [1.655, 9.892, 11.48], [7.813, 2.451, 3.198], [13.92, 8.194, 14.086], [12.337, 9.479, 7.632], [8.607, 9.521, 5.49], [12.039, 0.551, 1.227], [6.376, 12.619, 1.295], [11.983, 7.229, 5.943], [9.419, 5.301, 0.634], [12.273, 10.838, 10.706], [3.522, 6.163, 12.058], [13.67, 2.757, 9.986], [6.358, 2.464, 6.874], [1.838, 11.888, 1.203], [5.335, 2.299, 11.007], [1.665, 4.424, 0.953], [4.084, 1.083, 0.767], [1.396, 6.023, 5.204], [0.567, 13.064, 5.219], [4.383, 10.961, 4.634], [5.566, 8.746, 11.572], [9.247, 1.479, 9.887], [12.532, 2.469, 13.625], [6.867, 5.788, 9.298], [4.039, 7.07, 4.169], [7.562, 13.533, 5.038], [8.927, 11.105, 1.767], [0.347, 0.235, 1.88], [9.936, 12.769, 7.87], [5.381, 6.885, 6.692], [13.228, 0.33, 8.758], [1.705, 4.084, 12.518], [8.163, 1.499, 13.786], [3.895, 0.572, 3.509], [8.675, 9.021, 9.331], [0.209, 6.721, 9.745], [6.574, 7.885, 3.006], [5.284, 4.363, 0.776], [10.245, 5.536, 3.368], [1.883, 9.059, 6.886], [2.775, 1.059, 7.404], [11.42, 12.427, 4.76], [13.674, 7.524, 2.501], [11.391, 5.429, 7.927], [3.46, 9.486, 0.848], [1.635, 3.432, 4.382], [1.533, 14.086, 12.005], [9.852, 8.463, 12.972], [13.372, 2.523, 5.368], [8.498, 12.254, 11.975], [12.347, 11.816, 13.346]]}}, "structure_relaxed_by_dft": {"cubic_cell_side_angstrom": 14.303, "positions_angstrom": {"As": [[2.841, 12.315, 7.124], [10.792, 9.448, 2.516], [3.349, 13.155, 10.952], [4.729, 10.051, 9.514], [4.617, 12.316, 12.91], [8.231, 5.135, 3.406], [12.538, 11.225, 2.794], [1.112, 11.28, 8.587], [8.437, 4.493, 5.819], [13.938, 4.723, 8.32]], "Si": [[5.544, 12.938, 3.845], [9.095, 11.939, 4.45], [2.646, 10.964, 10.327], [0.602, 0.546, 6.755], [2.911, 13.288, 14.234], [8.025, 2.802, 11.236], [2.809, 6.262, 9.779], [11.253, 9.566, 0.171], [8.687, 13.85, 9.635], [5.479, 4.125, 8.13], [7.914, 3.347, 0.786], [3.836, 10.067, 13.168], [9.702, 10.399, 11.31], [3.585, 8.187, 8.551], [9.883, 10.269, 7.626]], "Te": [[8.283, 5.227, 11.528], [2.979, 4.49, 7.948], [6.189, 7.037, 0.776], [9.86, 2.489, 5.011], [6.527, 0.163, 8.398], [12.993, 4.071, 13.859], [0.035, 9.562, 3.826], [1.583, 9.621, 12.129], [8.274, 1.673, 2.738], [13.003, 7.768, 14.071], [12.27, 9.472, 7.357], [8.342, 9.857, 5.71], [12.016, 0.582, 1.822], [6.379, 13.176, 1.42], [11.552, 7.052, 6.263], [9.671, 5.05, 0.052], [12.216, 10.625, 11.207], [4.15, 5.567, 11.815], [14.041, 2.706, 9.992], [6.062, 3.334, 5.823], [2.021, 11.743, 1.654], [5.716, 2.295, 10.07], [1.412, 3.913, 0.169], [4.279, 0.944, 1.06], [1.408, 6.021, 4.653], [1.001, 12.819, 5.299], [4.728, 10.792, 4.596], [5.542, 8.851, 11.707], [9.892, 1.777, 9.904], [12.162, 1.46, 13.521], [6.842, 6.089, 8.846], [3.885, 6.914, 4.227], [7.54, 13.765, 5.251], [8.889, 11.578, 1.998], [0.375, 0.391, 2.385], [10.259, 12.766, 7.977], [5.258, 7.529, 6.711], [13.224, 0.415, 8.674], [2.847, 3.155, 12.258], [7.712, 1.487, 13.358], [3.902, 0.623, 3.803], [8.846, 8.938, 9.47], [0.34, 6.367, 10.301], [7.481, 7.627, 3.206], [5.568, 4.398, 1.064], [10.777, 4.965, 2.716], [1.629, 9.074, 7.215], [2.911, 0.667, 7.698], [11.512, 12.629, 4.83], [12.965, 7.49, 2.567], [11.362, 5.249, 8.31], [3.915, 9.605, 1.334], [1.013, 3.179, 3.502], [1.319, 14.025, 12.406], [9.054, 9.052, 13.334], [13.759, 2.49, 5.688], [8.309, 12.469, 11.699], [12.194, 11.807, 13.709]]}}, "run_times": ["a learned potential's quench at 0.5 K/ps in LAMMPS, 4 melts to a run, 4 runs (400 atoms): 5,148 to 7,121 s each on 4 vCPUs (AMD EPYC, Intel Xeon).", "a learned potential's quench of 6 small cells in LAMMPS (80 atoms): 236 s on 4 vCPUs (AMD EPYC).", "r²SCAN-D3 relaxation, 6 runs (80 to 83 atoms): 108 to 656 s each on 16 vCPUs (AMD EPYC, Intel Xeon).", "r²SCAN-D3 single point, 6 runs (80 to 83 atoms): 10 to 15 s each on 16 vCPUs (AMD EPYC).", "HSE06 single point, 6 runs (80 to 83 atoms): 31 to 71 s each on 16 vCPUs (AMD EPYC, Intel Xeon)."]}